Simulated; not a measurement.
{"property": "nucleation of a metal on a surface: a small cluster, flat against heaped", "metal": "Ir", "atoms": 3, "substrate": "α-cristobalite SiO₂(101) with 2.4 OSiMe₃ and 2.4 OH per nm²", "series": ["Ir clusters on α-cristobalite SiO₂(101) with 2.4 OSiMe₃ and 2.4 OH per nm², by the number of atoms", "Clusters of 3 atoms on α-cristobalite SiO₂(101) with 2.4 OSiMe₃ and 2.4 OH per nm², by the metal", "Clusters of 3 Ir atoms, by the substrate"], "slab": "The slab was cut from the bulk crystal, with two sheets of tetrahedra. Its lowest layers are held at the bulk's places, and their cut bonds are capped with H. Its top was annealed with the learned potential PET-MAD-S 1.6, and r²SCAN+rVV10 then chose among several forms. SiMe₃ took the place of H in half of the silanols. Its cell has 160 atoms. The groups are crowded, and this is one of several ways to place them.", "method": "Plane-wave PAW DFT, with a dipole correction, a 2×2 k-mesh and 0.03 eV of Gaussian smearing, from which the energies are extrapolated to none. r²SCAN+rVV10 (cutoff 570 eV) chose the structures. PBEsol (510 eV) and rev-vdW-DF2 (510 eV) relaxed those again wherever they give a value, with no wider search. All are on r²SCAN+rVV10's lattice. In the DFT code each final energy had a search for lower electronic states with collinear spins, which doesn't try every magnetic order. There is no spin–orbit, zero-point or thermal term, and no vibrations were calculated. The free atom is in each method's lowest state, which needn't be the real atom's.", "search": "The learned potentials PET-MAD-S v1.6.0 and PET-OMat-S v1.0.0 (with D3) and a third one relaxed 454 random, grown and altered starts, some of them as deep as the lone adatom, and any that split or came within 4.3 Å of its periodic image was dropped. r²SCAN+rVV10 at 450 eV on a 1×1 k-mesh shifted off Γ began to relax 44 of their low structures, and went on with 13, of which 6 had the full settings. A potential also chose some of the relaxations' steps, but every structure here ends on DFT's own forces (at most 0.06 eV/Å, or 0.08 in the other relaxed methods). PBEsol's values for the flat cluster of 3 are from another structure, which another search had chosen, and which is 0.25 eV lower in that method.", "definitions": "A cluster is heaped if an atom sits on top of others, or stands over 1.2 Å above one and clearly further from the slab, so an upright one counts. Any other is called flat, and can be tilted, puckered or even three-dimensional. Either may be a saddle. One under which a bond of the slab has parted counts apart, as reacted. Reactions, alloying and defects weren't searched for. But for their difference, the energies are of the lower of flat and heaped, and a positive binding is a gain.", "known_errors": "This method missed our own marks against measurements. In r²SCAN+rVV10, dimers' binding on metals had a median error of 47% (0.09 eV; always guessing the measured median gives 34%), too strong in 6 of 14, with the right sign in 10 of 11 changes over 0.1 eV. Lone atoms' binding, nearly all on metals, had a median error of 26% (0.53 eV; always guessing the measured median gives 15%), too strong in 21 of 26, with the right sign in 48 of 62 changes over 0.1 eV. Whether the flat cluster of six is the lower gave the observed wetting in 50 of 59 pairs, and wrongly said 'wets' in 9 and 'does not wet' in 0, while guessing that metals alone are wetted gets 50. No nitride, silica or passivated face was among these. A search of twice the effort from another seed, on 25 random pairs of this sort, ended over 0.1 eV lower for 8 of 129 structures and as much higher for 1 (by at most 1.2 eV, or 11% of that one's binding against free atoms). It found 6 forms that the first hadn't, and missed 3. With a denser mesh (and a metal one layer thicker) or a wider sheet, the binding per atom of 12 clusters of four against free atoms moved by at most 0.09 eV (2%). Heaped less flat moved by at most 0.11 eV (10% of its mean size), but for one case whose new search missed the lowest heap, by 2.0 eV.", "doubts": ["Some of these results are doubtful; see the notes after them."], "note": "Its flat form's atoms differ in height by 1.0 Å, so that form isn't a level layer.", "energies_eV": {"heaped less flat, for the whole cluster (positive if flat is lower)": {"r²SCAN+rVV10": 0.34, "PBEsol": 0.71, "rev-vdW-DF2": 0.27}, "binding per atom, against lone adatoms": {"r²SCAN+rVV10": 1.84, "PBEsol": 1.79, "rev-vdW-DF2": 1.87}, "binding of the last atom, against a lone adatom": {"r²SCAN+rVV10": 3.52, "PBEsol": 3.93, "rev-vdW-DF2": 3.48}, "energy per atom over the bulk metal": {"r²SCAN+rVV10": 3.89, "PBEsol": 3.98, "rev-vdW-DF2": 3.87}, "binding per atom, against free atoms": {"r²SCAN+rVV10": 3.69, "PBEsol": 4.4, "rev-vdW-DF2": 3.84}}, "agreement_on_the_sign": {"heaped less flat, for the whole cluster (positive if flat is lower)": "all 3 methods agree", "binding per atom, against lone adatoms": "all 3 methods agree"}, "reacted_over_the_lowest_intact_in_r²SCAN+rVV10_eV": -1.7, "structures_in_r²SCAN+rVV10": {"surface_cell_ang": [[12.86, 0.0], [-2.05, 12.69]], "flat": {"shape": "planar", "raised_atoms": 0, "distances_between_neighbours_ang": [2.36, 2.38, 2.38], "each_atom's_nearest_in_the_slab_ang": ["H 1.99, H 2.22, C 2.52", "H 2.04, H 2.15, H 2.28, O 2.44, C 2.46", "O 2.16"], "heights_over_the_clean_slab's_highest_atom_but_H_ang": [-0.86, -1.56, -1.9], "largest_move_of_a_slab_atom_but_H_ang": 2.54, "bader_charge_e": 0.01, "atoms'_Hirshfeld_moments_muB": [1.0, 0.8, 1.0], "moment_of_the_cell_muB": 3.0, "highest_filled_and_lowest_empty_level_on_the_mesh_from_the_vacuum_eV": [-3.51, -2.61], "binding_within_the_cluster_lifted_off_and_frozen_eV": 8.08, "binding_of_that_frozen_cluster_to_the_slab_eV": 2.99, "distance_to_its_periodic_image_ang": 10.5, "atoms_from_its_middle_ang": ["Ir -1.21 -0.32 0.58", "Ir 0.39 1.31 -0.12", "Ir 0.82 -0.99 -0.46"], "nearest_slab_atoms_ang": ["H -2.65 -1.55 -0.02", "H -0.38 3.05 -0.85", "H -0.32 3.00 0.99", "O 2.35 -1.76 -1.77", "H -1.96 -2.15 1.58", "H -1.62 1.27 -1.21", "O 2.18 2.55 -1.20", "C -0.32 3.65 0.09", "C -2.77 -2.28 0.84", "H 3.28 -1.58 -1.53", "H 2.49 1.59 1.65", "H -0.48 -3.40 -1.08", "H 0.57 4.27 0.06", "O -2.13 1.69 -1.96", "H -3.73 -2.08 1.31", "C 2.78 2.65 1.61", "H 1.94 3.23 2.00", "H 3.75 -1.07 1.02", "H -0.17 -3.95 0.57", "Si 2.03 -2.14 -3.36"]}, "heaped": {"shape": "planar", "raised_atoms": 1, "distances_between_neighbours_ang": [2.36, 2.36, 2.39], "each_atom's_nearest_in_the_slab_ang": ["H 2.17, O 2.23", "H 2.03, O 2.44, C 2.56", "H 2.77, H 3.02, H 3.04"], "heights_over_the_clean_slab's_highest_atom_but_H_ang": [-1.72, -2.03, -0.04], "largest_move_of_a_slab_atom_but_H_ang": 0.51, "bader_charge_e": 0.0, "atoms'_Hirshfeld_moments_muB": [1.0, 0.7, 1.2], "moment_of_the_cell_muB": 3.0, "highest_filled_and_lowest_empty_level_on_the_mesh_from_the_vacuum_eV": [-3.69, -2.81], "binding_within_the_cluster_lifted_off_and_frozen_eV": 8.08, "binding_of_that_frozen_cluster_to_the_slab_eV": 2.65, "distance_to_its_periodic_image_ang": 10.5, "atoms_from_its_middle_ang": ["Ir -0.31 1.26 -0.46", "Ir -0.26 -1.11 -0.77", "Ir 0.57 -0.15 1.22"], "nearest_slab_atoms_ang": ["H 0.17 -2.91 0.06", "H 0.08 3.13 0.57", "O -1.02 2.56 -2.11", "H 1.92 -0.53 -1.48", "O -1.19 -1.67 -2.95", "H 0.88 -3.24 -1.59", "C 0.22 -3.63 -0.80", "H 2.64 1.69 1.10", "H -0.77 -3.83 -1.21", "H -1.45 3.41 -1.90", "H -1.99 -2.10 1.30", "C 0.56 4.10 0.33", "Si -0.25 -0.88 -4.06", "O -0.14 0.69 -3.70", "O 2.74 -0.52 -2.02", "H 0.03 4.60 -0.48", "Si -1.02 2.01 -3.68", "O -2.90 -3.10 -1.51"]}, "reacted": {"shape": "planar", "distances_between_neighbours_ang": [2.47, 2.49, 2.66], "each_atom's_nearest_in_the_slab_ang": ["H 1.54, C 2.02", "H 1.61, C 2.03", "H 1.94, C 1.99, H 2.00, Si 2.24"], "heights_over_the_clean_slab's_highest_atom_but_H_ang": [-1.35, -0.47, -1.53], "slab_bonds_parted": {"C–H": 2, "C–Si": 1}, "largest_move_of_a_slab_atom_but_H_ang": 1.39, "bader_charge_e": 0.02, "atoms'_Hirshfeld_moments_muB": [0.3, 0.6, 0.0], "moment_of_the_cell_muB": 1.0, "highest_filled_and_lowest_empty_level_on_the_mesh_from_the_vacuum_eV": [-4.32, -3.36], "distance_to_its_periodic_image_ang": 10.6, "atoms_from_its_middle_ang": ["Ir -1.15 0.75 -0.24", "Ir 1.17 0.69 0.65", "Ir -0.02 -1.44 -0.41"], "nearest_slab_atoms_ang": ["H -1.75 0.27 1.11", "H 1.66 -0.46 -0.36", "H -1.94 2.41 0.38", "C -1.77 -0.92 -1.19", "H 1.45 -2.74 -0.78", "C 2.86 1.72 1.10", "Si -0.95 -3.47 -0.26", "H -1.97 2.63 -1.49", "O -0.06 1.49 -2.26", "C 0.92 -3.70 -0.46", "H 2.53 2.41 1.89", "H 0.77 1.43 -1.75", "H 3.54 0.99 1.56", "C -2.15 3.09 -0.51", "H -1.79 -0.87 -2.28", "H -2.72 -1.31 -0.81", "H 0.74 3.46 0.82", "H 1.43 -4.02 0.44", "H -3.82 -0.40 0.93", "H 1.16 -4.35 -1.31", "H -3.22 3.27 -0.44", "O -0.32 -3.02 -3.33", "Si 3.74 2.67 -0.24"]}}, "lone_adatom": {"binding_against_the_free_atom_eV": {"r²SCAN+rVV10": 1.85, "PBEsol": 2.61, "rev-vdW-DF2": 1.96}, "in_r²SCAN+rVV10": {"each_atom's_nearest_in_the_slab_ang": ["H 1.70, H 1.78, C 2.23, C 2.30"], "heights_over_the_clean_slab's_highest_atom_but_H_ang": [-1.31], "largest_move_of_a_slab_atom_but_H_ang": 0.74, "bader_charge_e": -0.02, "atoms'_Hirshfeld_moments_muB": [1.0], "moment_of_the_cell_muB": 1.0, "highest_filled_and_lowest_empty_level_on_the_mesh_from_the_vacuum_eV": [-4.5, -3.42]}}, "free_atom's_unpaired_electrons": {"r²SCAN+rVV10": 3.0, "PBEsol": 3.0, "rev-vdW-DF2": 3.0, "HSE06+D3(BJ)": 3.0}, "bulk_metal_cohesive_energy_eV": {"r²SCAN+rVV10": 7.58, "PBEsol": 8.38, "rev-vdW-DF2": 7.71}, "clean_slab_in_r²SCAN+rVV10": {"band_edges_from_the_vacuum_on_a_2x2_mesh_through_Gamma_eV": [-6.86, -0.93]}, "other_runs": "Those of the lone adatom, the clean slab and the other references are in this pair's record of two atoms, and each smaller cluster's in its own.", "notes_on_the_results": {"doubts": ["Under the lone adatom, a slab atom over 4.5 Å away moved by 0.7 Å, so its energy may include a change of the surface itself.", "The lone adatom lies 1.3 Å below the slab's highest atom but H, and so in the surface or a hollow of it.", "Under the flat cluster of 2, a slab atom over 4.5 Å away moved by 0.6 Å, so its energy may include a change of the surface itself.", "An atom of the flat cluster of 2 lies 1.9 Å below the slab's highest atom but H, and so in the surface or a hollow of it.", "Under the heaped cluster of 2, a slab atom over 4.5 Å away moved by 0.9 Å, so its energy may include a change of the surface itself.", "An atom of the heaped cluster of 2 lies 1.8 Å below the slab's highest atom but H, and so in the surface or a hollow of it.", "Under the flat cluster, a slab atom over 4.5 Å away moved by 2.5 Å, so its energy may include a change of the surface itself.", "An atom of the flat cluster lies 1.9 Å below the slab's highest atom but H, and so in the surface or a hollow of it.", "Under the heaped cluster, a slab atom over 4.5 Å away moved by 0.4 Å, so its energy may include a change of the surface itself.", "An atom of the heaped cluster lies 2.0 Å below the slab's highest atom but H, and so in the surface or a hollow of it.", "With 1, 2 and 3 Ir a reacted structure lies lower in r²SCAN+rVV10, so the intact ones that the energies use are only metastable."]}, "run_times": ["relaxations with a learned potential, and not DFT, 4 runs (163 atoms): 1 to 31 s each on one shared H100.", "search for a cluster's structures on the learned potential PET-MAD-S v1.6.0 (163 atoms): 1,897 s on 8 vCPUs (AMD EPYC).", "search for a cluster's structures on the learned potential PET-OMat-S v1.0.0 (163 atoms): 1,345 s on 8 vCPUs (Intel Xeon).", "r²SCAN+rVV10 points of a first look at a cluster, in the DFT code, 14 runs (163 atoms): 163 to 718 s each on 8 vCPUs (AMD EPYC, Intel Xeon).", "r²SCAN+rVV10 points of a first look at a cluster (first steps chosen on PET-MAD-S v1.6.0, corrected to them), in the DFT code, 7 runs (163 atoms): 248 to 1,007 s each on 8 vCPUs (AMD EPYC, Intel Xeon).", "r²SCAN+rVV10 points of a first look at a cluster (first steps chosen on PET-OMat-S v1.0.0, corrected to them), in the DFT code, 9 runs (163 atoms): 282 to 1,225 s each on 8 vCPUs (AMD EPYC, Intel Xeon).", "r²SCAN+rVV10 points that relax a cluster (first steps chosen on PET-MAD-S v1.6.0, corrected to them), in the DFT code, 3 runs (163 atoms): 179 to 3,450 s each on 8 vCPUs (AMD EPYC, Intel Xeon).", "r²SCAN+rVV10 points that relax a cluster (first steps chosen on PET-OMat-S v1.0.0, corrected to them), in the DFT code, 4 runs (163 atoms): 351 to 752 s each on 8 vCPUs (AMD EPYC, Intel Xeon).", "r²SCAN+rVV10 points that relax a cluster, in the DFT code, 3 runs (163 atoms): 162 to 271 s each on 8 vCPUs (AMD EPYC, Intel Xeon).", "r²SCAN+rVV10 points that relax a cluster, with the search for lower states (first steps chosen on PET-OMat-S v1.0.0, corrected to them), in the DFT code, 2 runs (163 atoms): 765 to 1,639 s each on 16 vCPUs (AMD EPYC, Intel Xeon).", "r²SCAN+rVV10 points that relax a cluster, with the search for lower states (first steps chosen on PET-MAD-S v1.6.0, corrected to them), in the DFT code, 2 runs (163 atoms): 527 to 819 s each on 16 vCPUs (AMD EPYC).", "r²SCAN+rVV10 points that relax a cluster, with the search for lower states, in the DFT code (163 atoms): 2,330 s on 16 vCPUs (Intel Xeon).", "search for a cluster's structures at the lone adatom's depth, on the learned potential PET-MAD-S v1.6.0, 3 runs (163 atoms): 323 to 504 s each on 16 vCPUs (AMD EPYC, Intel Xeon).", "search for a cluster's structures at the lone adatom's depth, on the learned potential PET-OMat-S v1.0.0, 3 runs (163 atoms): 437 to 523 s each on 16 vCPUs (AMD EPYC).", "r²SCAN+rVV10 points of a first look at a cluster (first steps chosen on PET-MAD-S v1.6.0, corrected to them), in the DFT code, 6 runs (163 atoms): 24 to 47 s each on one H100.", "r²SCAN+rVV10 points of a first look at a cluster (first steps chosen on PET-OMat-S v1.0.0, corrected to them), in the DFT code, 8 runs (163 atoms): 23 to 35 s each on one H100.", "r²SCAN+rVV10 points that relax a cluster (first steps chosen on PET-MAD-S v1.6.0, corrected to them), in the DFT code, 2 runs (163 atoms): 62 to 66 s each on one H100.", "r²SCAN+rVV10 points that relax a cluster (first steps chosen on PET-OMat-S v1.0.0, corrected to them), in the DFT code (163 atoms): 88 s on one H100.", "r²SCAN+rVV10 points that relax a cluster, with the search for lower states (first steps chosen on PET-OMat-S v1.0.0, corrected to them), in the DFT code (163 atoms): 77 s on one H100.", "PBEsol points that relax a cluster, with the search for lower states (first steps chosen on PET-MAD-S v1.6.0, corrected to them), in the DFT code (163 atoms): 1,415 s on 16 vCPUs (Intel Xeon).", "rev-vdW-DF2 points that relax a cluster, with the search for lower states (first steps chosen on PET-MAD-S v1.6.0, corrected to them), in the DFT code (163 atoms): 1,442 s on 16 vCPUs (Intel Xeon).", "r²SCAN+rVV10 single points of a cluster lifted off its slab, with the search for lower states, in the DFT code, 2 runs (3 atoms): 185 to 425 s each on 8 vCPUs (AMD EPYC, Intel Xeon).", "PBEsol points that relax a cluster, with the search for lower states, in the DFT code (163 atoms): 603 s on 16 vCPUs (AMD EPYC).", "rev-vdW-DF2 points that relax a cluster, with the search for lower states, in the DFT code (163 atoms): 790 s on 16 vCPUs (Intel Xeon)."]}